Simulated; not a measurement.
{"film": "amorphous InGaZnO₄ of low density (4.75 g/cm³)", "defect": "an added N₂ molecule", "series": "N₂ molecules in amorphous InGaZnO₄ of low density (4.75 g/cm³), from site to site", "method": "Plane-wave PAW DFT in our DFT code, at the one k-point (¼, ¼, ¼) and at the film's own fixed lattice. r²SCAN found the structures, with the middle of a smooth cutoff at 330 eV in the searches and then at 540 eV. HSE06, DD-PBE0 and HISS are single points at those structures, at 510 eV. DD-PBE0 has 1/ε∞ = 0.337 of exact exchange, by the film's calculated ε∞, and HISS is a double range-separated hybrid. An even number of electrons was relaxed without spin, and then tested for a lower magnetic state in r²SCAN, but not in the hybrids. \"HSE06, relaxed\" is no single point, but has each structure converged again in HSE06. At each charge DFT relaxed starting structures about the site. Where a first round of those gave a form of the wanted sort, with an even number of electrons, a learned potential proposed more. The lowest form of that sort was taken, which needn't be the lowest in the cell. Where hops were searched, it then settled, step by step, into any lower minimum that it reaches with its charge kept, either over less than 0.2 eV or, if that minimum is no hop away, by a way no higher than its lowest hop. The film wasn't annealed about it. Only whole, neutral N₂ was searched. The first starts lay within about 3.5 Å of the chosen O, and were followed wherever they relaxed to. No dispersion correction was added, which would lower a molecule's energy in the film. Its turning and rattling are treated as harmonic vibrations, which is crude in a wide void. A formation energy counts from the free molecule at rest. The edges are from a 2×2×2 mesh through Γ. Electrons that spread over more than a quarter of the atoms are the band's, and give no value. Atoms' charges and spins, lengths and harmonic wavenumbers are r²SCAN's, the last with all but the defect's own atoms held. A free energy adds the ideal gases, those atoms' modes and an O₂'s spin states, less the chosen O's three modes for each O of the film that those atoms include or replace, and no other change in the film's vibrations or edges. To see whether the glass itself had relaxed, each of r²SCAN's forms was undone and relaxed, which can miss a gain. A form one hop away wasn't, and may include one. It's the end of a hop that was recorded, and others may end lower. In, Ga and Zn count as bonded to O, F or N within 2.65, 2.35 and 2.5 Å, and to Cl within 0.35 more. Two anions are bonded within 2.1 Å, or 2.3 with Cl. A metal's count of O leaves out an added O₂. Its bond to O is broken or made if it passes that length by 0.15 Å on both sides. Coordinates are in Å from the middle of the defect's anions, or from the O that has most of a lone hole, as are a form's distances to the chosen site and to other forms. The film's change leaves out any atom that is added or taken out, with its bonds.", "film's_making": "The film is modelled by 8 cubic, periodic and stoichiometric cells of 168 atoms, with no surface and no hydrogen of their own. A learned potential cooled each from a melt, at 10 K/ps from 1,900 to 700 K, in a swollen box that it then released, which left it less dense, with wider voids. r²SCAN relaxed the cells to zero pressure, though a cube keeps a shear stress of about 1 GPa, and aged them: it put a vacancy (neutral, and +2) or a proton at each O, or a hydride beside each metal atom, relaxed, undid that and relaxed again, and kept any form that was over 0.04 eV lower with no O–O or metal–metal bond. A wider search can still find lower ones. A sputtered or ALD film isn't made so, and its structure may differ.", "known_errors": "At 30 sites of ten such defects in three compositions, r²SCAN's search was repeated with up to twice the starts and other random shakes. Of their 55 forms, 51 kept their energy within 0.05 eV. The other four differed by 0.3 to 0.5 eV (20 to 35% of r²SCAN's mean gap), two each way, so a search can miss a lower form. In cells four times as large, relaxed again in r²SCAN at the lower cutoff and with no new search, 55 formation energies moved by 0.13 eV, and 39 levels by 0.12 (root mean squares; both about 9% of that gap). Those of charged added O, of two holes and of two trapped electrons moved by up to 0.5. At the same structures, 16 r²SCAN levels differed in VASP by 0.04 eV, and 47 formation energies by 0.08 (root mean squares; 3 and 6% of that gap).", "lab_check": "No energy or level of this defect in an amorphous film was compared with a measurement, so those and their trends with composition are unchecked.", "cell": {"atoms": "In24 Ga24 Zn24 O96", "side_Å": 13.91, "film's_density_g/cm³": 4.75}, "site": "cell 2, site 118, an O that was chosen beside its cell's widest void", "cell's_gap_eV": {"r²SCAN": 1.58, "HSE06": 2.71, "DD-PBE0": 4.26, "HISS": 3.59, "HSE06, relaxed": 2.72}, "charges": [{"charge": "0", "starting_structures": "27", "it_is": "an N₂ molecule", "bonds": ["N–N at 1.092 Å"], "its_anions": [{"atom": "N", "its_metals_(and_how_many_O_each_has)": "none", "Bader_charge_e": 0.12}, {"atom": "N", "its_metals_(and_how_many_O_each_has)": "Zn at 2.30 Å (3 O)", "Bader_charge_e": -0.1}], "from_the_chosen_site_Å": 4.19, "film's_change": {"furthest_move": "Zn by 0.17 Å"}, "atoms_within_3.5_Å_xyz": "N 0.32 -0.18 -0.40; N -0.32 0.18 0.40; Zn -1.78 0.67 2.10; O -0.32 3.09 -0.16", "its_own_atoms'_wavenumbers_cm⁻¹": [2431, 177, 143, 116, 62, 22], "formation_energy_eV": {"r²SCAN": -0.28, "HSE06": -0.14, "DD-PBE0": -0.15, "HISS": -0.17, "HSE06, relaxed": -0.15}, "to_add_for_a_free_energy_eV": {"against": "1 bar of N₂", "100 °C": 0.47}}], "note_on_the_runs": "A run of rough relaxations has up to four, with the time of all and the steps of the longest.", "run_times": ["rough r²SCAN relaxations of a search, in our DFT code, 8 runs (168 to 170 atoms): 210 to 1,557 s each on 4 vCPUs (AMD EPYC, Intel Xeon).", "relaxations with a learned potential, and not DFT (170 atoms): 6 s on one shared H100.", "r²SCAN relaxation and single point, in our DFT code (170 atoms): 305 s on 8 vCPUs (AMD EPYC).", "single points in HSE06, DD-PBE0, HISS, with the search for lower states, in our DFT code (170 atoms): 49 s on one H100.", "HSE06 relaxation and single point, in our DFT code (170 atoms): 26 s on one H100.", "r²SCAN force constants by finite differences, in our DFT code, 2 runs (168 to 170 atoms): 611 to 1,479 s each on 8 vCPUs (Intel Xeon).", "the molecule N₂ in each method, with its modes, in our DFT code (2 atoms): 230 s on 8 vCPUs (AMD EPYC).", "rough r²SCAN relaxations of a search, in our DFT code (168 atoms): 14 s on one H200.", "r²SCAN relaxation and single point, in our DFT code (168 atoms): 16 s on one H200.", "single points in HSE06, DD-PBE0, HISS, with the search for lower states, in our DFT code (168 atoms): 40 s on one H200.", "HSE06 relaxation and single point, in our DFT code (168 atoms): 22 s on one H200.", "single points in r²SCAN, HSE06, DD-PBE0, HISS, with the search for lower states, in our DFT code (168 atoms): 138 s on one H200.", "single points in HSE06, with the search for lower states, in our DFT code (168 atoms): 42 s on one H200."]}